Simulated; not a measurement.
{"reaction": "W(CH3)Cl4 + Al(CH3)3 → W(CH3)2Cl3 + Al(CH3)2Cl", "what": "Exchange of ligands in the gas: Cl on W changes places with CH3 on the Al of Al(CH3)3.", "about": "One reaction of two uncharged molecules in the gas. The first is a precursor for atomic layer or chemical vapour deposition, a fragment of one or the product of its earlier exchanges, and the other a co-reactant, etchant, by-product or radical that it may meet. Such reactions run where doses overlap, and are only analogues of those on a surface. The reaction was listed by rule, so the same pair may react faster in another way, and its molecules may never have been made. Each is taken as a monomer, though some, such as BH3 and many of Al's, dimerise. Formulas show which atoms are joined, and no multiple bonds.", "method": {"program": "PySCF 2.15.1, in Gaussian basis sets with density fitting. Elements beyond Kr have scalar-relativistic core potentials, and lighter ones no relativity.", "search": "The learned potential OrbMol-v2 searched each molecule's shapes, conformers and spins. It sought the path from random guesses with the bonds half made, and by drawing the free molecules together, and followed each saddle down on both sides. Isomers of one complex are taken to interconvert freely.", "structures": "The lowest few forms of each molecule and the lowest path's saddles were relaxed in ωB97X-D3(BJ), in def2-TZVP with def2-SVP on C and H. So were that path's intermediates, and the reactants' complex and the deepest one where the potential binds them by over 34 kJ/mol, in one whole spin. That functional also gave the harmonic vibrations (by finite differences), the dipoles, the Mayer bond orders and the Hirshfeld charges, whose free atoms are spherical, spin-restricted Hartree–Fock ones.", "energies": "Single points on those structures in def2-TZVPD, with no counterpoise correction. ωB97M-V is the main method, and each molecule has the spin that is lowest in it. Open shells are unrestricted, and so is a singlet saddle, pair's complex or molecule with a partly filled d shell, where ωB97X-D3(BJ) finds that lower. Those states were tested for stability only in that functional, from which the others start. The d⁰ molecules of Cr, Ru and Os were tested too, unless a doubt says otherwise, but are taken as open shells only where all four functionals prefer that by 8 kJ/mol or more, since exact exchange favours it. Other singlet molecules are restricted and untested. r²SCAN has no exact exchange, and usually puts barriers too low. Spin–orbit coupling is left out, but for the levels of free O, OH and halogen atoms, which are from separate first-order PBE0 runs in our DFT code.", "CCSD(T)": "On restricted Hartree–Fock orbitals with a frozen core, in def2-TZVPP, plus MP2's change on going to def2-QZVPP. It isn't extrapolated to a complete basis. Transition metals' outer s and p shells, and the d shells of Ga to Br and In to I, are correlated in these valence bases with no counterpoise correction, which overbinds their saddles and complexes (by up to 26 kJ/mol, or 39%, in a few tests in MP2).", "thermal_terms": "Ideal gases at 1 bar, of rigid rotors with unscaled harmonic vibrations, each in one conformer. The entropy of modes under about 100 cm⁻¹ is damped by Grimme's formula. All the methods share these terms.", "rates": "Transition-state theory from the free reactants over each saddle, with Eckart's tunnelling. That is in series with their meeting, as hard spheres 5 Å across, and with the products' parting, by detailed balance with such a meeting (or for a single product, with its falling apart at kT/h). They're forward rates, in the limit of high pressure, with any complex in a steady state. An error of 10 kJ/mol changes one eightfold at 300 °C. The shared entropies' error can be tenfold too, and isn't in the spread."}, "known_errors": ["Against measurements on small molecules, ωB97M-V missed three of our five marks. Its reaction enthalpies are off by 7 kJ/mol on average (8%) in 27 cases with no transition metal, which passed, and by 20 (24%) in 14 with one, which missed. Its 16 rates of abstraction are off threefold on average, which passed. Its 12 other rates are off twentyfold, and their changes between like cases by 106%, which missed. The worst are its only two of transition metals: Ti(NMe2)4 with NH3 is ten million times too slow, for no known reason, and Fe(CO)4 with H2, which changes spin, 20,000 times too fast. Its 20 activation energies are off by 7 kJ/mol (42%), which missed. In that order CCSD(T), which lacks that Ti case, is off by 6%, 16%, elevenfold, eightfold and 21%. Four more cases have no calculated rate. Nearly all the rates are of silanes and germanes, and none is of Mo, W, Ru, Rh or Ir, nor of an exchange between centres, a silylation, an addition to an oxo or a transfer of O.", "In 47 random cases with a rate, most of them small, a separate search from other random starts gave one over ten times higher in 1 (2%), by 300,000 times, and over ten times lower in 2.", "DFT refines only the potential's lowest saddle for a stage, unless that fails. "], "molecules": {"W(CH3)Cl4": {"spin": "doublet", "reacting_bonds": ["W–Cl 2.24 Å, order 1.20"], "charges_e": ["W +0.53"], "dipole_D": 1.45, "symmetry_number": 2}, "Al(CH3)3": {"spin": "singlet", "reacting_bonds": ["Al–C 1.96 Å, order 1.05"], "dipole_D": 0.01, "symmetry_number": 6}, "W(CH3)2Cl3": {"spin": "doublet", "reacting_bonds": ["W–C 2.10 Å, order 1.09"], "charges_e": ["W +0.54"], "dipole_D": 0.61, "symmetry_number": 2}, "Al(CH3)2Cl": {"spin": "singlet", "reacting_bonds": ["Al–Cl 2.11 Å, order 1.14"], "charges_e": ["Al +0.58"], "dipole_D": 2.18, "symmetry_number": 2}}, "reaction_enthalpy_at_298_K_kJ_mol": {"ωB97M-V": -72.5, "PW6B95-D3(BJ)": -66.7, "PBE0-D3(BJ)": -68.5, "r²SCAN-D4": -66.2, "CCSD(T)": -75.3, "range": "9.1 kJ/mol, 13% of their mean size", "signs": "agree"}, "of_which_zero_point_kJ_mol": 4.2, "reaction_entropy_at_298_K_J_mol_K": 2.3, "ωB97M-V_reaction_free_energy_at_1_bar_kJ_mol": {"100 °C": -73.6, "200 °C": -74.3, "300 °C": -75.1, "400 °C": -75.8}, "paths": [{"whole_spin": "doublet", "tries": 64, "path": "The lowest found. A lower one may exist.", "stages": [{"no_barrier": "On the potential the free reactants can fall together into an intermediate with both the old and the new bonds with no barrier. ωB97X-D3(BJ) single points at 21 places on that approach, from +6 to -109 kJ/mol over those molecules in their lowest spins, show none over 4 kJ/mol, though one between two of them wouldn't show, and that functional and basis tend to bind more than ωB97M-V does."}, {"no_barrier": "On the potential the free products can fall together into an intermediate with both the old and the new bonds with no barrier. ωB97X-D3(BJ) single points at 15 places on that approach, from +4 to -40 kJ/mol over those molecules in their lowest spins, show none over 4 kJ/mol, though one between two of them wouldn't show, and that functional and basis tend to bind more than ωB97M-V does."}], "lowest_complexes_found": [{"what": "the products' complex", "enthalpy_over_the_free_reactants_at_298_K_kJ_mol": {"ωB97M-V": -137.5, "PW6B95-D3(BJ)": -135.2, "PBE0-D3(BJ)": -129.5, "r²SCAN-D4": -119.9, "range": "17.6 kJ/mol, 13% of their mean size", "signs": "agree"}, "entropy_at_298_K_J_mol_K": -197.8, "parting": ["W–Cl 2.54 Å, order 0.55", "Al–C 3.39 Å, order 0.00"], "forming": ["W–C 2.11 Å, order 1.15", "Al–Cl 2.29 Å, order 0.64"], "other_bonds_between_the_two": ["Cl–Al 2.30 Å, order 0.63"], "charge_on_the_first_reactants_atoms_e": 0.01, "spin_on_them": 1.0}, {"what": "an intermediate with both the old and the new bonds", "enthalpy_over_the_free_reactants_at_298_K_kJ_mol": {"ωB97M-V": -85.6, "PW6B95-D3(BJ)": -85.5, "PBE0-D3(BJ)": -83.7, "r²SCAN-D4": -77.5, "range": "8.1 kJ/mol, 10% of their mean size", "signs": "agree"}, "entropy_at_298_K_J_mol_K": -187.6, "parting": ["W–Cl 2.70 Å, order 0.38", "Al–C 2.40 Å, order 0.28"], "forming": ["W–C 2.15 Å, order 0.97", "Al–Cl 2.18 Å, order 0.83"], "charge_on_the_first_reactants_atoms_e": -0.12, "spin_on_them": 0.98}]}], "rates": {"no_saddle": "The methods enter only by the reaction's free energy, so their agreement says nothing of the rate's error.", "°C": [100, 200, 300, 400], "log10_rate_constant_cm3_per_molecule_and_s": {"hard spheres": [-9.5, -9.5, -9.5, -9.4]}, "ωB97M-V_log10_chance_per_collision": [0.0, 0.0, 0.0, 0.0], "ωB97M-V_limited_at_300_°C_by": "the reactants' meeting, so this is only a ceiling, and the need to line up can make the real rate far lower"}, "doubts": ["An open 5d shell has strong spin–orbit coupling, which is left out, and can move these energies by tens of kJ/mol."], "run_times": ["search over shapes, conformers and spins, with the learned potential OrbMol-v2, 4 runs (9 to 13 atoms): 21 to 37 s each on 4 vCPUs (AMD EPYC).", "ωB97X-D3(BJ) relaxations and vibrations, and single points in four functionals, in PySCF, 2 runs (9 to 12 atoms): 770 to 892 s each on 8 vCPUs (AMD EPYC, Intel Xeon).", "ωB97X-D3(BJ) relaxations and vibrations, and single points in four functionals, in PySCF, 2 runs (10 to 13 atoms): 141 to 320 s each on 4 vCPUs (AMD EPYC).", "search for a reaction's path, with the learned potential OrbMol-v2 (22 atoms): 540 s on 16 vCPUs (Intel Xeon).", "ωB97X-D3(BJ) single points along a path, in PySCF, 2 runs (22 atoms): 2,079 to 4,221 s each on 16 vCPUs (AMD EPYC, Intel Xeon).", "ωB97X-D3(BJ) relaxation of a complex, its vibrations, and single points in four functionals, in PySCF, 3 runs (22 atoms): 6,936 to 7,648 s each on 16 vCPUs (AMD EPYC, Intel Xeon).", "CCSD(T) in a triple-zeta basis, and MP2 in that and a quadruple-zeta one, in PySCF (9 atoms): 10,838 s on 16 vCPUs (AMD EPYC).", "CCSD(T) in a triple-zeta basis, and MP2 in that and a quadruple-zeta one, in PySCF, 2 runs (10 to 13 atoms): 167 to 398 s each on 8 vCPUs (AMD EPYC).", "CCSD(T) in a triple-zeta basis, and MP2 in that and a quadruple-zeta one, in PySCF (12 atoms): 6,373 s on 32 vCPUs (AMD EPYC)."]}